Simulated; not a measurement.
{"series": "Reactions with Al(CH3)3 in the gas: exchange of ligands, by its Al–CH3, at a precursor's hfac", "what_changes": "the precursor, which may be a fragment of one or the product of its earlier exchanges, and may never have been made", "about": "These values are gathered from the members' own records, and the series may have further members that aren't given here. A pair of members is compared in the methods that have both. The methods disagree on it if two put it in opposite orders, each by more than any stated margin, and it's otherwise too close to tell if one is within that margin. Signs are counted likewise. A percentage is null where the mean size is within the margin. Agreement between methods doesn't show that they're right.", "quantities": [{"quantity": "the reaction's enthalpy at 298 K, in kJ/mol", "methods_and_checks": ["Single points in def2-TZVPD in PySCF, on ωB97X-D3(BJ) structures (or in a few cases ωB97X-V's) that the learned potential OrbMol-v2 proposed, with harmonic thermal terms. Each is one reaction of free molecules in the gas, which was listed by rule, and the pair may react faster in another way. Against measurements on small molecules, ωB97M-V missed three of our five marks. Its reaction enthalpies are off by 7 kJ/mol on average (8%) in 27 cases with no transition metal, which passed, and by 20 (24%) in 14 with one, which missed. Its 16 rates of abstraction are off threefold on average, which passed. Its 12 other rates are off twentyfold, and their changes between like cases by 106%, which missed. The worst are its only two of transition metals: Ti(NMe2)4 with NH3 is ten million times too slow, for no known reason, and Fe(CO)4 with H2, which changes spin, 20,000 times too fast. Its 20 activation energies are off by 7 kJ/mol (42%), which missed. In that order CCSD(T), which lacks that Ti case, is off by 6%, 16%, elevenfold, eightfold and 21%. Four more cases have no calculated rate. Nearly all the rates are of silanes and germanes, and none is of Mo, W, Ru, Rh or Ir, nor of an exchange between centres, a silylation, an addition to an oxo or a transfer of O."], "members": [{"member": "Ir(hfac)(CO)2 + Al(CH3)3 → Ir(CH3)(CO)2 + Al(hfac)(CH3)2 (hfac is hexafluoroacetylacetonate, C5HO2F6)", "note": "Its own record has doubts.", "ωB97M-V": -16.5, "PW6B95-D3(BJ)": -18.9, "PBE0-D3(BJ)": -17.7, "r²SCAN-D4": -18.3}, {"member": "Rh(hfac)(CO)2 + Al(CH3)3 → Rh(CH3)(CO)2 + Al(hfac)(CH3)2 (hfac is hexafluoroacetylacetonate, C5HO2F6)", "note": "Its own record has doubts.", "ωB97M-V": -33.8, "PW6B95-D3(BJ)": -37.7, "PBE0-D3(BJ)": -36.3, "r²SCAN-D4": -34.8}], "agreement": {"margin": 4.0, "all methods": {"on_each_member's_sign": {"agree": 2, "disagree": 0}, "on_each_pair's_order": {"agree": 1, "disagree": 0}}, "PW6B95-D3(BJ) against ωB97M-V": {"on_each_member's_sign": {"agree": 2, "disagree": 0}, "on_each_pair's_order": {"agree": 1, "disagree": 0}, "mean_difference": -3.15, "mean_absolute_difference_as_percent_of_the_mean_size": 12.5, "mean_absolute_difference_in_changes_between_members_as_percent_of_their_mean_size": 8.7}, "PBE0-D3(BJ) against ωB97M-V": {"on_each_member's_sign": {"agree": 2, "disagree": 0}, "on_each_pair's_order": {"agree": 1, "disagree": 0}, "mean_difference": -1.85, "mean_absolute_difference_as_percent_of_the_mean_size": 7.4, "mean_absolute_difference_in_changes_between_members_as_percent_of_their_mean_size": 7.5}, "r²SCAN-D4 against ωB97M-V": {"on_each_member's_sign": {"agree": 2, "disagree": 0}, "on_each_pair's_order": {"agree": 1, "disagree": 0}, "mean_difference": -1.4, "mean_absolute_difference_as_percent_of_the_mean_size": 5.6, "mean_absolute_difference_in_changes_between_members_as_percent_of_their_mean_size": 4.6}}}, {"quantity": "the enthalpy of the fastest path's highest saddle over the free reactants at 298 K, in kJ/mol", "methods_and_checks": ["Single points in def2-TZVPD in PySCF, on ωB97X-D3(BJ) structures (or in a few cases ωB97X-V's) that the learned potential OrbMol-v2 proposed, with harmonic thermal terms. Each is one reaction of free molecules in the gas, which was listed by rule, and the pair may react faster in another way. Against measurements on small molecules, ωB97M-V missed three of our five marks. Its reaction enthalpies are off by 7 kJ/mol on average (8%) in 27 cases with no transition metal, which passed, and by 20 (24%) in 14 with one, which missed. Its 16 rates of abstraction are off threefold on average, which passed. Its 12 other rates are off twentyfold, and their changes between like cases by 106%, which missed. The worst are its only two of transition metals: Ti(NMe2)4 with NH3 is ten million times too slow, for no known reason, and Fe(CO)4 with H2, which changes spin, 20,000 times too fast. Its 20 activation energies are off by 7 kJ/mol (42%), which missed. In that order CCSD(T), which lacks that Ti case, is off by 6%, 16%, elevenfold, eightfold and 21%. Four more cases have no calculated rate. Nearly all the rates are of silanes and germanes, and none is of Mo, W, Ru, Rh or Ir, nor of an exchange between centres, a silylation, an addition to an oxo or a transfer of O."], "members": [{"member": "Ir(hfac)(CO)2 + Al(CH3)3 → Ir(CH3)(CO)2 + Al(hfac)(CH3)2 (hfac is hexafluoroacetylacetonate, C5HO2F6)", "note": "Its own record has doubts.", "ωB97M-V": 2.1, "PW6B95-D3(BJ)": 8.8, "PBE0-D3(BJ)": 9.9, "r²SCAN-D4": 5.5}, {"member": "Rh(hfac)(CO)2 + Al(CH3)3 → Rh(CH3)(CO)2 + Al(hfac)(CH3)2 (hfac is hexafluoroacetylacetonate, C5HO2F6)", "note": "Its own record has doubts.", "ωB97M-V": -18.7, "PW6B95-D3(BJ)": -14.2, "PBE0-D3(BJ)": -12.1, "r²SCAN-D4": -19.1}], "agreement": {"margin": 4.0, "all methods": {"on_each_member's_sign": {"agree": 1, "disagree": 0, "too_close_to_tell": 1}, "on_each_pair's_order": {"agree": 1, "disagree": 0}}, "PW6B95-D3(BJ) against ωB97M-V": {"on_each_member's_sign": {"agree": 1, "disagree": 0, "too_close_to_tell": 1}, "on_each_pair's_order": {"agree": 1, "disagree": 0}, "mean_difference": 5.6, "mean_absolute_difference_as_percent_of_the_mean_size": 53.8, "mean_absolute_difference_in_changes_between_members_as_percent_of_their_mean_size": 10.6}, "PBE0-D3(BJ) against ωB97M-V": {"on_each_member's_sign": {"agree": 1, "disagree": 0, "too_close_to_tell": 1}, "on_each_pair's_order": {"agree": 1, "disagree": 0}, "mean_difference": 7.2, "mean_absolute_difference_as_percent_of_the_mean_size": 69.2, "mean_absolute_difference_in_changes_between_members_as_percent_of_their_mean_size": 5.8}, "r²SCAN-D4 against ωB97M-V": {"on_each_member's_sign": {"agree": 1, "disagree": 0, "too_close_to_tell": 1}, "on_each_pair's_order": {"agree": 1, "disagree": 0}, "mean_difference": 1.5, "mean_absolute_difference_as_percent_of_the_mean_size": 18.3, "mean_absolute_difference_in_changes_between_members_as_percent_of_their_mean_size": 18.3}}}]}